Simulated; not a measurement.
{"formula": "La2Al2GeS8", "space_group": "Cmc2_1", "property": "infrared spectrum", "method": {"name": "r²SCAN, from the harmonic vibrations at Γ and the Born charges", "program": "dft", "known_error": "In our tests of r²SCAN on 200 measured infrared and Raman lines of 41 crystals, half of the frequencies were within 1.6% and nine in ten within 7%, soft ones worst, but no intensity was compared with a measurement."}, "notes": ["By symmetry, the optical modes are 18A2, seen in Raman spectra alone; and 20A1 + 17B1 + 20B2, seen in both Raman and infrared spectra.", "Only a few kinds of bond are examined in naming a mode's motion, so it may also stretch others.", "The lines are at their harmonic, transverse frequencies. Stability away from Γ wasn't calculated. Intensities are areas, averaged over directions and for a mole of the formula as it's written. A relative one has the largest as 100, and is null where symmetry forbids the line. Brackets give the direction of the field that is absorbed. Only the main shares of the kinetic energy are given.", "The remaining notes are on the crystal's structure and ground state.", "The gap in r²SCAN is typically 20 to 30% too narrow, by our tests."], "caution": "Some of these results are doubtful; see the notes after them.", "values": {"infrared_active_lines": 57, "strongest_line_cm-1": 467, "its_intensity_km_per_mol": 650, "total_intensity_km_per_mol": 6159, "highest_polar_longitudinal_frequency_cm-1": 502, "lines": [{"frequency_cm-1": 47, "symmetry": "A1 (∥ c)", "relative_intensity": 3, "raman_active": true, "kinetic_energy": "La 71%, S 19%"}, {"frequency_cm-1": 57, "symmetry": "A2", "relative_intensity": null, "raman_active": true, "kinetic_energy": "La 89%"}, {"frequency_cm-1": 58, "symmetry": "B1 (∥ a)", "relative_intensity": 0, "raman_active": true, "kinetic_energy": "La 90%"}, {"frequency_cm-1": 62, "symmetry": "A2", "relative_intensity": null, "raman_active": true, "kinetic_energy": "La 66%, S 25%"}, {"frequency_cm-1": 78, "symmetry": "B2 (∥ b)", "relative_intensity": 12, "raman_active": true, "kinetic_energy": "S 46%, La 34%, Ge 19%"}, {"frequency_cm-1": 79, "symmetry": "A1 (∥ c)", "relative_intensity": 3, "raman_active": true, "kinetic_energy": "S 78%"}, {"frequency_cm-1": 81, "symmetry": "B1 (∥ a)", "relative_intensity": 0, "raman_active": true, "kinetic_energy": "La 90%"}, {"frequency_cm-1": 82, "symmetry": "B2 (∥ b)", "relative_intensity": 9, "raman_active": true, "kinetic_energy": "La 56%, S 22%, Ge 21%"}, {"frequency_cm-1": 84, "symmetry": "A2", "relative_intensity": null, "raman_active": true, "kinetic_energy": "La 45%, S 28%"}, {"frequency_cm-1": 88, "symmetry": "A1 (∥ c)", "relative_intensity": 0, "raman_active": true, "kinetic_energy": "S 58%, Ge 20%"}, {"frequency_cm-1": 92, "symmetry": "A2", "relative_intensity": null, "raman_active": true, "kinetic_energy": "La 63%, Ge 18%, S 17%"}, {"frequency_cm-1": 101, "symmetry": "B2 (∥ b)", "relative_intensity": 2, "raman_active": true, "kinetic_energy": "S 50%, La 44%"}, {"frequency_cm-1": 110, "symmetry": "B1 (∥ a)", "relative_intensity": 12, "raman_active": true, "kinetic_energy": "La 53%, S 25%"}, {"frequency_cm-1": 117, "symmetry": "A1 (∥ c)", "relative_intensity": 3, "raman_active": true, "kinetic_energy": "La 63%, S 24%"}, {"frequency_cm-1": 122, "symmetry": "B1 (∥ a)", "relative_intensity": 0, "raman_active": true, "kinetic_energy": "S 78%"}, {"frequency_cm-1": 123, "symmetry": "B2 (∥ b)", "relative_intensity": 6, "raman_active": true, "kinetic_energy": "S 73%, La 21%"}, {"frequency_cm-1": 126, "symmetry": "A1 (∥ c)", "relative_intensity": 0, "raman_active": true, "kinetic_energy": "S 65%"}, {"frequency_cm-1": 129, "symmetry": "B2 (∥ b)", "relative_intensity": 12, "raman_active": true, "kinetic_energy": "S 44%, La 37%, Al 18%"}, {"frequency_cm-1": 131, "symmetry": "A1 (∥ c)", "relative_intensity": 46, "raman_active": true, "kinetic_energy": "La 47%, S 40%"}, {"frequency_cm-1": 136, "symmetry": "A2", "relative_intensity": null, "raman_active": true, "kinetic_energy": "S 77%, Al 17%"}, {"frequency_cm-1": 137, "symmetry": "B2 (∥ b)", "relative_intensity": 27, "raman_active": true, "kinetic_energy": "S 63%, Al 16%, Ge 15%"}, {"frequency_cm-1": 145, "symmetry": "A1 (∥ c)", "relative_intensity": 2, "raman_active": true, "kinetic_energy": "S 58%, La 17%"}, {"frequency_cm-1": 146, "symmetry": "B2 (∥ b)", "relative_intensity": 3, "raman_active": true, "kinetic_energy": "S 53%, La 24%, Al 17%"}, {"frequency_cm-1": 151, "symmetry": "A2", "relative_intensity": null, "raman_active": true, "kinetic_energy": "S 75%, Al 22%"}, {"frequency_cm-1": 155, "symmetry": "A1 (∥ c)", "relative_intensity": 3, "raman_active": true, "kinetic_energy": "S 80%, Ge 17%"}, {"frequency_cm-1": 156, "symmetry": "B2 (∥ b)", "relative_intensity": 0, "raman_active": true, "kinetic_energy": "S 68%, Ge 22%"}, {"frequency_cm-1": 160, "symmetry": "A2", "relative_intensity": null, "raman_active": true, "kinetic_energy": "S 73%"}, {"frequency_cm-1": 162, "symmetry": "B1 (∥ a)", "relative_intensity": 2, "raman_active": true, "kinetic_energy": "S 74%, Ge 18%"}, {"frequency_cm-1": 168, "symmetry": "B1 (∥ a)", "relative_intensity": 2, "raman_active": true, "kinetic_energy": "S 71%"}, {"frequency_cm-1": 175, "symmetry": "A1 (∥ c)", "relative_intensity": 0, "raman_active": true, "kinetic_energy": "S 62%, Ge 20%"}, {"frequency_cm-1": 176, "symmetry": "A2", "relative_intensity": null, "raman_active": true, "kinetic_energy": "S 84%"}, {"frequency_cm-1": 176, "symmetry": "B1 (∥ a)", "relative_intensity": 7, "raman_active": true, "kinetic_energy": "S 75%, Al 22%"}, {"frequency_cm-1": 177, "symmetry": "B2 (∥ b)", "relative_intensity": 33, "raman_active": true, "kinetic_energy": "S 77%"}, {"frequency_cm-1": 181, "symmetry": "A1 (∥ c)", "relative_intensity": 0, "raman_active": true, "kinetic_energy": "S 74%, Al 17%"}, {"frequency_cm-1": 184, "symmetry": "B2 (∥ b)", "relative_intensity": 0, "raman_active": true, "kinetic_energy": "S 66%, La 16%"}, {"frequency_cm-1": 194, "symmetry": "B2 (∥ b)", "relative_intensity": 10, "raman_active": true, "kinetic_energy": "S 73%, Al 21%"}, {"frequency_cm-1": 194, "symmetry": "A2", "relative_intensity": null, "raman_active": true, "kinetic_energy": "S 76%"}, {"frequency_cm-1": 199, "symmetry": "A1 (∥ c)", "relative_intensity": 0, "raman_active": true, "kinetic_energy": "S 84%"}, {"frequency_cm-1": 200, "symmetry": "B1 (∥ a)", "relative_intensity": 78, "raman_active": true, "kinetic_energy": "S 89%"}, {"frequency_cm-1": 201, "symmetry": "B1 (∥ a)", "relative_intensity": 5, "raman_active": true, "kinetic_energy": "S 71%, Al 20%"}, {"frequency_cm-1": 204, "symmetry": "A2", "relative_intensity": null, "raman_active": true, "kinetic_energy": "S 86%"}, {"frequency_cm-1": 210, "symmetry": "A1 (∥ c)", "relative_intensity": 25, "raman_active": true, "kinetic_energy": "S 85%"}, {"frequency_cm-1": 214, "symmetry": "B2 (∥ b)", "relative_intensity": 4, "raman_active": true, "kinetic_energy": "S 90%"}, {"frequency_cm-1": 220, "symmetry": "B1 (∥ a)", "relative_intensity": 31, "raman_active": true, "kinetic_energy": "S 91%"}, {"frequency_cm-1": 234, "symmetry": "A2", "relative_intensity": null, "raman_active": true, "kinetic_energy": "S 85%"}, {"frequency_cm-1": 238, "symmetry": "A1 (∥ c)", "relative_intensity": 2, "raman_active": true, "kinetic_energy": "S 76%, Al 21%"}, {"frequency_cm-1": 242, "symmetry": "B2 (∥ b)", "relative_intensity": 0, "raman_active": true, "kinetic_energy": "S 79%, Al 16%"}, {"frequency_cm-1": 246, "symmetry": "A2", "relative_intensity": null, "raman_active": true, "kinetic_energy": "S 92%"}, {"frequency_cm-1": 250, "symmetry": "B1 (∥ a)", "relative_intensity": 17, "raman_active": true, "kinetic_energy": "S 89%"}, {"frequency_cm-1": 259, "symmetry": "A2", "relative_intensity": null, "raman_active": true, "kinetic_energy": "S 83%"}, {"frequency_cm-1": 262, "symmetry": "B1 (∥ a)", "relative_intensity": 13, "raman_active": true, "kinetic_energy": "S 87%"}, {"frequency_cm-1": 340, "symmetry": "A1 (∥ c)", "relative_intensity": 21, "raman_active": true, "kinetic_energy": "S 95%"}, {"frequency_cm-1": 343, "symmetry": "B2 (∥ b)", "relative_intensity": 0, "raman_active": true, "kinetic_energy": "S 96%"}, {"frequency_cm-1": 351, "symmetry": "B1 (∥ a)", "relative_intensity": 7, "raman_active": true, "kinetic_energy": "S 91%"}, {"frequency_cm-1": 352, "symmetry": "A2", "relative_intensity": null, "raman_active": true, "kinetic_energy": "S 81%", "motion": "stretches Ge–S"}, {"frequency_cm-1": 360, "symmetry": "B2 (∥ b)", "relative_intensity": 3, "raman_active": true, "kinetic_energy": "S 95%", "motion": "stretches Ge–S"}, {"frequency_cm-1": 360, "symmetry": "B1 (∥ a)", "relative_intensity": 34, "raman_active": true, "kinetic_energy": "S 83%, Ge 16%", "motion": "stretches Ge–S"}, {"frequency_cm-1": 362, "symmetry": "A1 (∥ c)", "relative_intensity": 0, "raman_active": true, "kinetic_energy": "S 94%", "motion": "stretches Ge–S"}, {"frequency_cm-1": 363, "symmetry": "A2", "relative_intensity": null, "raman_active": true, "kinetic_energy": "S 92%"}, {"frequency_cm-1": 376, "symmetry": "A1 (∥ c)", "relative_intensity": 70, "raman_active": true, "kinetic_energy": "S 66%, Ge 34%", "motion": "stretches Ge–S"}, {"frequency_cm-1": 381, "symmetry": "B2 (∥ b)", "relative_intensity": 76, "raman_active": true, "kinetic_energy": "S 67%, Ge 30%", "motion": "stretches Ge–S"}, {"frequency_cm-1": 387, "symmetry": "A1 (∥ c)", "relative_intensity": 8, "raman_active": true, "kinetic_energy": "S 69%, Ge 29%", "motion": "stretches Ge–S"}, {"frequency_cm-1": 406, "symmetry": "B2 (∥ b)", "relative_intensity": 5, "raman_active": true, "kinetic_energy": "S 67%, Ge 32%", "motion": "stretches Ge–S"}, {"frequency_cm-1": 425, "symmetry": "A1 (∥ c)", "relative_intensity": 3, "raman_active": true, "kinetic_energy": "Al 52%, S 48%", "motion": "stretches Al–S"}, {"frequency_cm-1": 426, "symmetry": "B2 (∥ b)", "relative_intensity": 87, "raman_active": true, "kinetic_energy": "Al 52%, S 47%", "motion": "stretches Al–S"}, {"frequency_cm-1": 444, "symmetry": "A2", "relative_intensity": null, "raman_active": true, "kinetic_energy": "Al 62%, S 38%", "motion": "stretches Al–S"}, {"frequency_cm-1": 446, "symmetry": "B1 (∥ a)", "relative_intensity": 5, "raman_active": true, "kinetic_energy": "Al 60%, S 39%", "motion": "stretches Al–S"}, {"frequency_cm-1": 454, "symmetry": "A2", "relative_intensity": null, "raman_active": true, "kinetic_energy": "Al 58%, S 42%", "motion": "stretches Al–S"}, {"frequency_cm-1": 455, "symmetry": "B1 (∥ a)", "relative_intensity": 12, "raman_active": true, "kinetic_energy": "Al 54%, S 46%", "motion": "stretches Al–S"}, {"frequency_cm-1": 464, "symmetry": "A1 (∥ c)", "relative_intensity": 89, "raman_active": true, "kinetic_energy": "Al 58%, S 42%", "motion": "stretches Al–S"}, {"frequency_cm-1": 467, "symmetry": "B1 (∥ a)", "relative_intensity": 100, "raman_active": true, "kinetic_energy": "Al 65%, S 35%", "motion": "stretches Al–S"}, {"frequency_cm-1": 474, "symmetry": "A2", "relative_intensity": null, "raman_active": true, "kinetic_energy": "Al 63%, S 36%", "motion": "stretches Al–S"}, {"frequency_cm-1": 481, "symmetry": "B2 (∥ b)", "relative_intensity": 25, "raman_active": true, "kinetic_energy": "Al 56%, S 44%", "motion": "stretches Al–S"}, {"frequency_cm-1": 486, "symmetry": "A1 (∥ c)", "relative_intensity": 24, "raman_active": true, "kinetic_energy": "Al 56%, S 44%", "motion": "stretches Al–S"}, {"frequency_cm-1": 501, "symmetry": "B2 (∥ b)", "relative_intensity": 3, "raman_active": true, "kinetic_energy": "Al 58%, S 41%", "motion": "stretches Al–S"}]}, "structure": {"cell": {"a": 17.71, "b": 5.822, "c": 11.518}, "sites": [["La", "8b", 0.1381, 0.0388, 0], ["Al", "8b", 0.1937, 0.4937, 0.2923], ["Ge", "4a", 0, 0.4215, 0.726], ["S", "4a", 0, 0.2035, 0.5706], ["S", "4a", 0, 0.2334, 0.8921], ["S", "8b", 0.0919, 0.3101, 0.2235], ["S", "8b", 0.1902, 0.1327, 0.7423], ["S", "8b", 0.1916, 0.4642, 0.4835]], "relaxed_in": "r²SCAN", "starting_structure": "a guess, made by putting other elements into another crystal's structure, and relaxing or resizing it with learned potentials"}, "ground_state": {"method": "r²SCAN", "program": "dft", "energy_above_hull_meV_per_atom": 0, "magnetic_order": "none"}, "notes_on_the_results": {"notes": ["The second strongest line, at 464 cm⁻¹, is 89% as strong as the strongest, so a small error could make them change places.", "The Born charges, as means over directions and each element's atoms, are 4.29 for La, 2.54 for Al, 3.25 for Ge and −2.11 for S. A line's dipole needn't follow from the mean Born charges, since their principal values run from −3.07 to −0.96 for S."]}, "run_times": {"this_property": ["r²SCAN DFPT Γ-point phonons, permittivity and Born charges with their ground state (26 atoms, 45 k-points, further k-points of its own for the field's response): 1.8 min on 16 vCPUs (AMD EPYC)."]}}